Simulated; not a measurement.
{"subject": "Diffusion of Cl along the Σ7 (321)[-111] symmetric tilt boundary of Ir (fcc)", "series": ["Solutes and the host's own atoms diffusing along the Σ7 (321)[-111] symmetric tilt boundary of Ir (fcc), in which the moving element changes", "Diffusion of Cl along grain boundaries of Ir (fcc), in which the boundary changes", "Diffusion of Cl along the Σ7 (321)[-111] symmetric tilt boundary of metals, in which the host changes"], "method": "Plane-wave PAW r²SCAN, at a cutoff of 570 eV, with no spin–orbit coupling, zero-point energy, tunnelling or entropy. The periodic cell has 144 sites and one defect, 8.6 Å from its images. Its size is fixed, as are the atoms at its second boundary, 12.6 Å away. The perfect crystal's cell has 108 sites, and meshes that are about as dense. A learned potential proposed the defect's forms and the hops between them, some of several atoms at once, within about 4.5 Å of the boundary. An optimiser of ours then relaxed on r²SCAN's forces the forms that might be lowest, and the forms and saddles of the lowest routes, aiming at 0.03 eV/Å, on 5 k-points and with a Gaussian smearing of 0.25 eV. Those runs had no spin. It passed by those of the host's hops that the potential, corrected by the case's DFT results, put about 0.3 eV or more under their route's top. Hops in which atoms pass from site to site in a ring round the cell were left out. Each relaxed hop was traced from end to end, in steps that move no atom by more than about 1 Å, so a short one may have no points but its ends and its top. No frequencies were calculated. Each energy is a single point on 29 k-points, with a search for lower electronic states, extrapolated from a smearing of 0.15 eV. There the program solves a few k-points and interpolates to the rest, and the search's trials take a coarser mesh. The other methods are such single points on r²SCAN's deciding structures, on 29 k-points, scaled to their own volume of Ir: PBEsol (390 eV, lengths × 0.9959) and RPBE (390 eV, lengths × 1.011). Lengths, charges and moments are r²SCAN's. A route is a chain of hops that carries Cl on without end, at least partly along the named direction, and its migration barrier is its highest point over that defect's lowest form. A guest and its vacancy or extra atom travel together, within about half the cell's width, so routes on which they part are left out. Each activation energy counts from the lowest state in its own cell, so where the boundary binds the mover it can have a higher one than the crystal and still carry more. An activation energy adds the cost of forming that defect from the lowest state of Cl in the same cell, with the host's atoms taken from or given to the perfect crystal.", "known_errors": "In random cases without a gap, a second search, twice as hard and on another potential, changed the easiest direction's value by 0.03 eV on average (2% of the mean value), and by over 0.1 eV in 4 of 32, and the other direction's by 0.02 eV on average (1% of the mean value), and by over 0.1 eV in 3 of 32. In tests, mostly of metals' grain boundaries, a new search in a cell of about twice the area changed the easiest direction's value by 0.15 eV on average (8% of the mean value), and by over 0.1 eV in 7 of 12, and the other direction's by 0.13 eV on average (6% of the mean value), and by over 0.1 eV in 3 of 11. One ordered boundary or interface at 0 K isn't a real one, which is more disordered and has many routes.", "lab_check": "This sort missed its lab check, of activation energies in metals. Differences between guests in one metal were off by 0.41 eV, or 148% of their measured size. Differences between metals' self-diffusion were off by 0.50 eV, or 54% of their measured size. Most guests' measurements are of the triple product, which includes segregation, and were compared with the route's top over the guest in the perfect crystal. The median of three of our higher-energy boundaries stood for a polycrystal. Each was taken in its easiest direction, though a real polycrystal needs the harder ones too.", "clean_boundary": {"method": "r²SCAN", "crystal": "fcc", "sigma": 7, "disorientation_deg": 38.21, "energy_J_m2": 1.521, "excess_volume_A": 0.28, "work_of_separation_J_m2": 4.77, "roomiest_hole_radius_A": 2.17, "roomiest_hole_radius_in_the_bulk_A": 1.92, "repeat_in_coincidence_cells": 1, "found_by": "A search of 1,725 trials on interatomic potentials, ranked by the learned PET-MAD, varied the grains' slide, the boundary's number of atoms and its repeat, at the crystal's composition. r²SCAN relaxed the lowest candidates, and this is the lowest of those that ended soundly, or the simplest that ties with it."}, "in_the_perfect_crystal": [{"defect": "Cl on a site", "searched": {"PET-MAD": {"starts": 5, "forms": 1}, "r²SCAN": {"forms": 1}}, "forms": [{"form": "A", "Cl": {"neighbours_A": {"Ir": [2.34, 2.34, 2.34]}, "next_atom_beyond_those_A": 2.84, "Voronoi_volume_A3": 14.7, "from_the_nearest_Ir_site_A": 0.6, "Bader_charge_e": -0.31}, "over_the_lowest_form_eV": {"r²SCAN": 0.0}}], "lowest_form_over_the_lowest_state_of_Cl_here_eV": {"r²SCAN": 0.2, "PBEsol": 0.0, "RPBE": 0.1}}, {"defect": "Cl in place of Ir, with one Ir vacancy", "searched": {"PET-MAD": {"starts": 26, "forms": 10, "paths": 221}, "r²SCAN": {"forms": 2, "paths": 1, "further_tops_looked_at": 5}}, "forms": [{"form": "A", "Cl": {"neighbours_A": {"Ir": [2.4, 2.4, 2.4, 2.4]}, "next_atom_beyond_those_A": 3.08, "Voronoi_volume_A3": 17.7, "from_the_nearest_Ir_site_A": 1.36, "Bader_charge_e": -0.37}, "emptiest_Ir_site_before_it_was_emptied": {"neighbours_A": {"Ir": [2.72, 2.72, 2.72, 2.72, 2.72, 2.72, 2.72, 2.72, 2.72, 2.72, 2.72, 2.72]}, "next_atom_beyond_those_A": 3.84, "Voronoi_volume_A3": 14.2}, "nearest_atom_to_that_site_now_A": 1.36, "Cl_to_that_A": 1.36, "over_the_lowest_form_eV": {"r²SCAN": 0.0}}, {"form": "B", "Cl": {"neighbours_A": {"Ir": [2.32, 2.35, 2.37]}, "next_atom_beyond_those_A": 2.79, "Voronoi_volume_A3": 14.8, "from_the_nearest_Ir_site_A": 0.63, "Bader_charge_e": -0.32}, "emptiest_Ir_site_before_it_was_emptied": {"neighbours_A": {"Ir": [2.72, 2.72, 2.72, 2.72, 2.72, 2.72, 2.72, 2.72, 2.72, 2.72, 2.72, 2.72]}, "next_atom_beyond_those_A": 3.84, "Voronoi_volume_A3": 14.2}, "nearest_atom_to_that_site_now_A": 2.52, "Cl_to_that_A": 4.37, "over_the_lowest_form_eV": {"r²SCAN": 1.72}}], "lowest_form_over_the_lowest_state_of_Cl_here_eV": {"r²SCAN": 0.0, "PBEsol": 0.2, "RPBE": 0.0}, "main_hops": [{"hop": 1, "between_forms": ["A", "B"], "atoms_that_move_A": [["Ir", 2.63], ["Cl", 1.42]], "Cl_at_the_top": {"neighbours_A": {"Ir": [2.35, 2.39, 2.46, 2.46, 2.53]}, "next_atom_beyond_those_A": 3.03, "Voronoi_volume_A3": 16.0, "Bader_charge_e": -0.35}, "top_over_its_two_ends_eV": {"r²SCAN": [3.19, 1.47]}, "top_over_the_lowest_form_eV": {"r²SCAN": 3.19}}], "lowest_route_in_any_direction": {"hops_in_a_repeat": 6, "repeat_A": 2.72, "highest_hop": 1, "migration_barrier_eV": {"r²SCAN": 3.19, "PBEsol": 3.26, "RPBE": 2.98}}}, {"defect": "Cl as an interstitial, or on a site beside an interstitial Ir atom", "not_calculated": "The learned potential put this defect's forms, and any routes that it found, over 1 eV above another's."}], "at_the_boundary": [{"defect": "Cl on a site", "searched": {"PET-MAD": {"starts": 24, "forms": 9}, "r²SCAN": {"forms": 2}}, "forms": [{"form": "A", "Cl": {"height_A": 0.4, "neighbours_A": {"Ir": [2.33, 2.4, 2.52, 2.52]}, "next_atom_beyond_those_A": 2.8, "Voronoi_volume_A3": 16.3, "from_the_nearest_Ir_site_A": 0.61, "Bader_charge_e": -0.33}, "over_the_lowest_form_eV": {"r²SCAN": 0.0}}], "lowest_form_over_the_lowest_state_of_Cl_here_eV": {"r²SCAN": 0.02, "PBEsol": 0.0, "RPBE": 0.02}}, {"defect": "Cl in place of Ir, with one Ir vacancy", "searched": {"PET-MAD": {"starts": 289, "forms": 273, "paths": 1017}, "r²SCAN": {"forms": 18, "paths": 17, "further_tops_looked_at": 23}}, "forms": [{"form": "A", "Cl": {"height_A": 0.57, "neighbours_A": {"Ir": [2.38, 2.42, 2.49]}, "next_atom_beyond_those_A": 2.87, "Voronoi_volume_A3": 19.2, "from_the_nearest_Ir_site_A": 0.95, "Bader_charge_e": -0.39}, "emptiest_Ir_site_before_it_was_emptied": {"height_A": 0.54, "neighbours_A": {"Ir": [2.52, 2.55, 2.58, 2.6, 2.63, 2.64, 2.66, 2.68, 2.73]}, "next_atom_beyond_those_A": 3.5, "Voronoi_volume_A3": 14.7}, "nearest_atom_to_that_site_now_A": 1.64, "Cl_to_that_A": 1.64, "over_the_lowest_form_eV": {"r²SCAN": 0.0}}, {"form": "B", "Cl": {"height_A": 0.75, "neighbours_A": {"Ir": [2.38, 2.41, 2.42]}, "next_atom_beyond_those_A": 2.7, "Voronoi_volume_A3": 18.9, "from_the_nearest_Ir_site_A": 1.33, "Bader_charge_e": -0.37}, "emptiest_Ir_site_before_it_was_emptied": {"height_A": 0.89, "neighbours_A": {"Ir": [2.52, 2.55, 2.64, 2.64, 2.64, 2.72, 2.79, 2.8, 2.93, 2.95]}, "next_atom_beyond_those_A": 3.29, "Voronoi_volume_A3": 15.6}, "nearest_atom_to_that_site_now_A": 1.59, "Cl_to_that_A": 1.59, "over_the_lowest_form_eV": {"r²SCAN": 0.77}}, {"form": "C", "Cl": {"height_A": 1.52, "neighbours_A": {"Ir": [2.25, 2.32, 2.41]}, "next_atom_beyond_those_A": 2.68, "Voronoi_volume_A3": 18.0, "from_the_nearest_Ir_site_A": 1.09, "Bader_charge_e": -0.36}, "emptiest_Ir_site_before_it_was_emptied": {"height_A": 0.89, "neighbours_A": {"Ir": [2.52, 2.55, 2.64, 2.64, 2.64, 2.72, 2.79, 2.8, 2.93, 2.95]}, "next_atom_beyond_those_A": 3.29, "Voronoi_volume_A3": 15.6}, "nearest_atom_to_that_site_now_A": 1.84, "Cl_to_that_A": 1.84, "over_the_lowest_form_eV": {"r²SCAN": 1.42}}, {"form": "D", "Cl": {"height_A": 0.37, "neighbours_A": {"Ir": [2.23, 2.25, 2.29]}, "next_atom_beyond_those_A": 2.7, "Voronoi_volume_A3": 16.3, "from_the_nearest_Ir_site_A": 0.85, "Bader_charge_e": -0.37}, "emptiest_Ir_site_before_it_was_emptied": {"height_A": 0.54, "neighbours_A": {"Ir": [2.52, 2.55, 2.58, 2.6, 2.63, 2.64, 2.66, 2.68, 2.73]}, "next_atom_beyond_those_A": 3.5, "Voronoi_volume_A3": 14.7}, "nearest_atom_to_that_site_now_A": 2.3, "Cl_to_that_A": 2.67, "over_the_lowest_form_eV": {"r²SCAN": 1.85}}, {"form": "E", "Cl": {"height_A": 0.14, "neighbours_A": {"Ir": [2.31, 2.33, 2.37, 2.37]}, "next_atom_beyond_those_A": 2.77, "Voronoi_volume_A3": 16.2, "from_the_nearest_Ir_site_A": 1.46, "Bader_charge_e": -0.38}, "emptiest_Ir_site_before_it_was_emptied": {"height_A": 0.54, "neighbours_A": {"Ir": [2.52, 2.55, 2.58, 2.6, 2.63, 2.64, 2.66, 2.68, 2.73]}, "next_atom_beyond_those_A": 3.5, "Voronoi_volume_A3": 14.7}, "nearest_atom_to_that_site_now_A": 1.85, "Cl_to_that_A": 3.88, "host_atoms_well_off_their_sites": 1, "over_the_lowest_form_eV": {"r²SCAN": 1.87}}], "lowest_form_over_the_lowest_state_of_Cl_here_eV": {"r²SCAN": 0.0, "PBEsol": 0.24, "RPBE": 0.0}, "main_hops": [{"hop": 1, "between_forms": ["E", "D"], "atoms_that_move_A": [["Cl", 1.87], ["Ir", 0.88]], "Cl_at_the_top": {"height_A": 0.2, "neighbours_A": {"Ir": [2.26, 2.28]}, "next_atom_beyond_those_A": 2.54, "Voronoi_volume_A3": 16.4, "Bader_charge_e": -0.35}, "top_over_its_two_ends_eV": {"r²SCAN": [0.4, 0.43]}, "top_over_the_lowest_form_eV": {"r²SCAN": 2.27}}, {"hop": 2, "between_forms": ["A", "one that isn't listed"], "atoms_that_move_A": [["Ir", 2.45], ["Ir", 2.19], ["Cl", 0.88]], "Cl_at_the_top": {"height_A": 0.44, "neighbours_A": {"Ir": [2.36, 2.59, 2.66, 2.73, 2.79, 3.05, 3.07]}, "next_atom_beyond_those_A": 3.15, "Voronoi_volume_A3": 17.8, "Bader_charge_e": -0.38}, "top_over_the_lowest_form_eV": {"r²SCAN": 2.29}}, {"hop": 3, "between_forms": ["C", "B"], "atoms_that_move_A": [["Ir", 2.79], ["Cl", 1.49]], "Cl_at_the_top": {"height_A": 0.43, "neighbours_A": {"Ir": [2.31, 2.42, 2.42, 2.43]}, "next_atom_beyond_those_A": 2.86, "Voronoi_volume_A3": 15.7, "Bader_charge_e": -0.36}, "top_over_its_two_ends_eV": {"r²SCAN": [1.08, 1.73]}, "top_over_the_lowest_form_eV": {"r²SCAN": 2.5}}], "lowest_route_along_[-111]": {"hops_in_a_repeat": 18, "repeat_A": {"[-111]": 6.66, "[1-45]": 0.0}, "highest_hop": 2, "migration_barrier_eV": {"r²SCAN": 2.29, "PBEsol": 2.23, "RPBE": 2.08}}, "lowest_route_along_[1-45]": {"hops_in_a_repeat": 16, "repeat_A": {"[-111]": 4.44, "[1-45]": 4.15}, "highest_hop": 3, "migration_barrier_eV": {"r²SCAN": 2.5, "PBEsol": 2.44, "RPBE": 2.33}}}, {"defect": "Cl as an interstitial, or on a site beside an interstitial Ir atom", "not_calculated": "The learned potential put this defect's forms, and any routes that it found, over 1 eV above another's."}], "result": {"in the perfect crystal": {"carried_in_r²SCAN_by": "Cl in place of Ir, with one Ir vacancy", "activation_energy_eV": {"r²SCAN": 3.19, "PBEsol": 3.47, "RPBE": 2.98}}, "along [-111]": {"carried_in_r²SCAN_by": "Cl in place of Ir, with one Ir vacancy", "activation_energy_eV": {"r²SCAN": 2.29, "PBEsol": 2.47, "RPBE": 2.08}}, "along [1-45]": {"carried_in_r²SCAN_by": "Cl in place of Ir, with one Ir vacancy", "activation_energy_eV": {"r²SCAN": 2.5, "PBEsol": 2.68, "RPBE": 2.33}}, "segregation_energy_eV_negative_if_bound": {"r²SCAN": -2.06, "PBEsol": -2.2, "RPBE": -1.97}, "easiest_top_over_the_lowest_state_in_the_perfect_crystal_eV": {"r²SCAN": 0.23, "PBEsol": 0.27, "RPBE": 0.11}, "easiest_direction_less_the_perfect_crystal_eV": {"r²SCAN": -0.9, "PBEsol": -1.0, "RPBE": -0.89}, "agreement": "The methods agree on the sign. In r²SCAN, PBEsol and RPBE the activation energy is lower along the boundary. They span 0.11 eV, or 11% of the largest.", "with_the_segregation_energy_counted": {"about": "That difference plus the segregation energy is the change in the activation energy of the flux of Cl, while it's dilute and in equilibrium with the perfect crystal. A strongly bound one soon fills its sites, and then gains less.", "easiest_direction_less_the_perfect_crystal_eV": {"r²SCAN": -2.96, "PBEsol": -3.2, "RPBE": -2.87}, "agreement": "The methods agree on the sign. In r²SCAN, PBEsol and RPBE that flux has a lower activation energy along the boundary. They span 0.33 eV, or 10% of the largest."}, "log10_rates": {"about": "The common logarithm of (kT/h) exp(−E/kT), per second, with that activation energy as E. The prefactor is assumed, and entropies and correlation are left out, so it may be off by a few powers of ten.", "at_100_C": {"easiest direction": {"r²SCAN": -18.0, "PBEsol": -20.5, "RPBE": -15.2, "spread": 5.3}, "perfect crystal": {"r²SCAN": -30.2, "PBEsol": -34.0, "RPBE": -27.4, "spread": 6.6}}, "at_400_C": {"easiest direction": {"r²SCAN": -4.0, "PBEsol": -5.3, "RPBE": -2.4, "spread": 2.9}, "perfect crystal": {"r²SCAN": -10.7, "PBEsol": -12.8, "RPBE": -9.2, "spread": 3.6}}}}, "structures": {"of": "Cl in place of Ir, with one Ir vacancy, at the boundary, relaxed in r²SCAN", "cell_A": [[8.8796, -4.1531, 0.0], [2.2199, 8.3061, 0.0], [0.0, 0.0, 25.2326]], "boundary_at_z_A": 12.62, "symbols": "Ir Ir Ir Ir Ir Ir Ir Ir Ir Ir Ir Ir Ir Ir Ir Ir Ir Ir Ir Ir Ir Ir Ir Ir Ir Ir Ir Ir Ir Ir Ir Ir Ir Ir Ir Ir Ir Ir Ir Ir Ir Ir Ir Ir Ir Ir Ir Ir Ir Ir Ir Ir Ir Ir Ir Ir Ir Ir Ir Ir Ir Ir Ir Ir Ir Ir Ir Ir Ir Ir Ir Ir Ir Ir Ir Ir Ir Ir Ir Ir Ir Ir Ir Ir Ir Ir Ir Ir Ir Ir Ir Ir Ir Ir Ir Ir Ir Ir Ir Ir Ir Ir Ir Ir Ir Ir Ir Ir Ir Ir Ir Ir Ir Ir Ir Ir Ir Ir Ir Ir Ir Ir Ir Ir Ir Ir Ir Ir Ir Ir Ir Ir Ir Ir Ir Ir Ir Ir Ir Ir Ir Ir Cl", "lowest_form_A": [[1.6, 5.79, 0.54], [1.78, 3.28, 0.89], [-0.57, 4.53, 1.4], [-0.59, 1.93, 1.96], [0.52, 6.08, 23.27], [2.76, 4.53, 23.83], [-1.55, 3.28, 24.35], [0.5, 1.64, 24.7], [8.26, 5.79, 0.54], [8.44, 3.28, 0.89], [6.08, 4.53, 1.4], [6.07, 1.93, 1.96], [7.18, 6.08, 23.27], [9.41, 4.53, 23.83], [5.11, 3.28, 24.35], [7.15, 1.64, 24.7], [6.04, 9.94, 0.54], [6.22, 7.43, 0.89], [3.86, 8.68, 1.4], [3.85, 6.08, 1.96], [4.96, 10.23, 23.27], [7.19, 8.68, 23.83], [2.89, 7.43, 24.35], [4.93, 5.79, 24.7], [1.67, 7.57, 2.48], [1.65, 4.89, 2.98], [1.65, 2.23, 3.48], [-0.56, 3.72, 4.01], [3.87, 5.21, 4.51], [1.66, 6.68, 5.05], [1.66, 4.03, 5.57], [-0.58, 5.5, 6.04], [-0.56, 2.85, 6.58], [3.88, 4.34, 7.08], [1.65, 5.82, 7.61], [1.65, 3.16, 8.14], [-0.58, 4.63, 8.63], [-0.56, 1.97, 9.15], [1.59, 7.6, 9.67], [1.63, 4.96, 10.2], [1.69, 2.26, 10.65], [-0.55, 3.78, 11.2], [3.7, 5.06, 11.79], [0.61, 2.46, 13.06], [0.52, 5.08, 13.36], [2.78, 3.74, 14.02], [2.83, 6.32, 14.58], [0.57, 0.72, 15.07], [0.56, 3.4, 15.54], [0.6, 6.03, 16.08], [2.79, 4.56, 16.61], [-1.65, 3.09, 17.11], [0.56, 1.62, 17.64], [0.56, 4.28, 18.14], [2.79, 2.8, 18.64], [2.78, 5.46, 19.19], [-1.65, 3.97, 19.67], [0.57, 2.5, 20.18], [0.56, 5.18, 20.72], [2.79, 3.7, 21.23], [2.77, 6.36, 21.75], [0.55, 0.72, 22.25], [0.56, 3.4, 22.75], [8.32, 7.57, 2.47], [8.32, 4.89, 2.98], [8.31, 2.23, 3.48], [6.1, 3.72, 4.0], [10.53, 5.2, 4.53], [8.32, 6.69, 5.05], [8.32, 4.01, 5.56], [6.08, 5.5, 6.04], [6.1, 2.85, 6.59], [10.53, 4.33, 7.1], [8.3, 5.81, 7.57], [8.31, 3.15, 8.12], [6.07, 4.63, 8.62], [6.08, 1.96, 9.15], [8.33, 7.58, 9.65], [8.27, 4.93, 10.11], [8.3, 2.24, 10.68], [6.1, 3.82, 11.24], [8.44, 6.67, 12.06], [7.31, 2.52, 13.13], [7.18, 5.04, 13.52], [9.5, 3.63, 14.09], [9.48, 6.33, 14.52], [7.26, 0.71, 15.04], [7.25, 3.37, 15.58], [7.24, 6.05, 16.08], [9.45, 4.57, 16.6], [5.02, 3.08, 17.11], [7.23, 1.61, 17.64], [7.23, 4.29, 18.16], [9.46, 2.8, 18.64], [9.44, 5.46, 19.18], [5.01, 3.97, 19.67], [7.23, 2.5, 20.18], [7.22, 5.18, 20.72], [9.45, 3.7, 21.22], [9.43, 6.36, 21.76], [7.21, 0.72, 22.25], [7.22, 3.4, 22.75], [6.1, 11.72, 2.48], [6.09, 9.05, 2.98], [6.09, 6.38, 3.48], [3.88, 7.88, 4.01], [8.31, 9.36, 4.51], [6.09, 10.84, 5.05], [6.09, 8.17, 5.56], [3.86, 9.67, 6.06], [3.88, 7.0, 6.6], [8.3, 8.49, 7.07], [6.09, 9.97, 7.59], [6.09, 7.29, 8.12], [3.84, 8.78, 8.65], [3.85, 6.12, 9.19], [6.1, 11.78, 9.66], [6.08, 9.08, 10.13], [6.12, 6.41, 10.68], [3.99, 7.96, 11.25], [8.18, 9.19, 11.74], [6.15, 10.83, 12.08], [5.08, 6.64, 13.16], [4.91, 9.16, 13.52], [7.26, 7.88, 14.02], [7.26, 10.5, 14.54], [5.0, 4.84, 15.08], [5.02, 7.54, 15.59], [5.02, 10.21, 16.08], [7.25, 8.72, 16.58], [2.8, 7.24, 17.11], [5.0, 5.76, 17.65], [5.01, 8.44, 18.16], [7.24, 6.96, 18.64], [7.22, 9.61, 19.19], [2.79, 8.13, 19.67], [5.01, 6.65, 20.18], [5.0, 9.33, 20.72], [7.22, 7.85, 21.23], [7.21, 10.51, 21.76], [4.99, 4.88, 22.25], [5.0, 7.56, 22.76], [1.74, 8.31, 12.05]], "top_of_the_easiest_route_A": [[1.6, 5.79, 0.54], [1.78, 3.28, 0.89], [-0.57, 4.53, 1.4], [-0.59, 1.93, 1.96], [0.52, 6.08, 23.27], [2.76, 4.53, 23.83], [-1.55, 3.28, 24.35], [0.5, 1.64, 24.7], [8.26, 5.79, 0.54], [8.44, 3.28, 0.89], [6.08, 4.53, 1.4], [6.07, 1.93, 1.96], [7.18, 6.08, 23.27], [9.41, 4.53, 23.83], [5.11, 3.28, 24.35], [7.15, 1.64, 24.7], [6.04, 9.94, 0.54], [6.22, 7.43, 0.89], [3.86, 8.68, 1.4], [3.85, 6.08, 1.96], [4.96, 10.23, 23.27], [7.19, 8.68, 23.83], [2.89, 7.43, 24.35], [4.93, 5.79, 24.7], [1.68, 7.58, 2.47], [1.67, 4.9, 2.98], [1.67, 2.23, 3.47], [-0.54, 3.73, 4.0], [3.9, 5.22, 4.52], [1.68, 6.7, 5.04], [1.69, 4.03, 5.56], [-0.54, 5.52, 6.03], [-0.52, 2.86, 6.58], [3.93, 4.36, 7.09], [1.69, 5.82, 7.57], [1.72, 3.14, 8.11], [-0.55, 4.64, 8.61], [-0.49, 1.99, 9.16], [1.71, 7.59, 9.64], [1.64, 4.9, 10.05], [1.82, 2.35, 10.76], [-0.53, 3.85, 11.2], [2.66, 6.0, 12.01], [0.52, 2.45, 13.08], [0.54, 5.1, 13.43], [2.64, 3.56, 14.19], [2.74, 6.29, 14.58], [0.55, 0.69, 15.09], [0.45, 3.37, 15.59], [0.53, 6.02, 16.09], [2.74, 4.53, 16.63], [-1.72, 3.08, 17.12], [0.52, 1.6, 17.65], [0.52, 4.27, 18.15], [2.76, 2.78, 18.66], [2.75, 5.44, 19.19], [-1.69, 3.96, 19.68], [0.54, 2.48, 20.19], [0.54, 5.17, 20.72], [2.76, 3.68, 21.23], [2.75, 6.35, 21.76], [0.54, 0.72, 22.25], [0.55, 3.4, 22.75], [8.34, 7.58, 2.47], [8.33, 4.9, 2.98], [8.33, 2.24, 3.47], [6.12, 3.74, 4.01], [10.56, 5.21, 4.52], [8.35, 6.7, 5.04], [8.35, 4.03, 5.56], [6.13, 5.54, 6.05], [6.14, 2.87, 6.59], [10.57, 4.35, 7.08], [8.37, 5.84, 7.58], [8.38, 3.17, 8.12], [6.14, 4.66, 8.63], [6.16, 1.99, 9.17], [8.38, 7.64, 9.67], [8.36, 4.97, 10.09], [8.4, 2.27, 10.67], [6.24, 3.82, 11.18], [8.46, 6.71, 12.08], [7.31, 2.5, 13.1], [7.16, 5.04, 13.52], [9.43, 3.65, 14.12], [9.4, 6.33, 14.57], [7.17, 0.7, 15.05], [7.19, 3.36, 15.56], [7.17, 6.03, 16.08], [9.41, 4.56, 16.61], [4.97, 3.06, 17.09], [7.18, 1.59, 17.63], [7.19, 4.27, 18.15], [9.42, 2.78, 18.64], [9.4, 5.45, 19.18], [4.98, 3.96, 19.66], [7.2, 2.49, 20.18], [7.2, 5.17, 20.71], [9.42, 3.69, 21.23], [9.41, 6.35, 21.76], [7.2, 0.72, 22.25], [7.21, 3.4, 22.75], [6.12, 11.73, 2.48], [6.11, 9.06, 2.98], [6.11, 6.39, 3.48], [3.9, 7.88, 4.0], [8.34, 9.37, 4.51], [6.12, 10.86, 5.04], [6.12, 8.19, 5.56], [3.9, 9.67, 6.03], [3.92, 7.02, 6.59], [8.35, 8.51, 7.07], [6.14, 9.99, 7.58], [6.13, 7.33, 8.13], [3.9, 8.82, 8.64], [3.92, 6.14, 9.19], [6.17, 11.8, 9.64], [6.13, 9.15, 10.13], [6.19, 6.44, 10.67], [4.05, 8.04, 11.19], [8.02, 9.2, 11.87], [6.18, 12.16, 12.17], [5.0, 6.51, 13.04], [4.92, 9.22, 13.42], [7.16, 7.82, 14.01], [7.19, 10.48, 14.39], [4.94, 4.79, 15.02], [4.96, 7.51, 15.54], [4.97, 10.16, 16.11], [7.18, 8.7, 16.58], [2.75, 7.22, 17.12], [4.96, 5.74, 17.63], [4.96, 8.41, 18.14], [7.18, 6.94, 18.64], [7.18, 9.6, 19.18], [2.76, 8.12, 19.68], [4.98, 6.63, 20.19], [4.98, 9.31, 20.71], [7.2, 7.84, 21.23], [7.19, 10.5, 21.75], [4.98, 4.87, 22.25], [4.99, 7.55, 22.75], [1.64, 8.59, 12.18]]}, "run_times": ["search for forms and paths on the learned potential PET-MAD, 19 runs (107 to 144 atoms): 2 to 1,022 s each on 8 vCPUs (AMD EPYC, Intel Xeon).", "search for forms and paths on the learned potential PET-MAD, 2 runs (143 to 145 atoms): 7,932 to 8,359 s each on 16 vCPUs (AMD EPYC, Intel Xeon).", "force constants on the learned potential PET-MAD, from which DFT's optimiser starts, 14 runs (143 to 144 atoms): 41 to 172 s each on 8 vCPUs (AMD EPYC, Intel Xeon).", "r²SCAN relaxations of forms, paths and saddles in the DFT code, 18 runs (143 to 144 atoms): 25 to 191 s each on one H100.", "r²SCAN single point, with a search for lower electronic states, in the DFT code, 13 runs (107 to 144 atoms): 40 to 74 s each on one H100.", "PBEsol stresses of the perfect crystal, for its lattice, in the DFT code (1 atoms): 5 s on 16 vCPUs (AMD EPYC).", "PBEsol single point, with a search for lower electronic states, in the DFT code, 6 runs (108 to 144 atoms): 23 to 31 s each on one H100.", "RPBE stresses of the perfect crystal, for its lattice, in the DFT code (1 atoms): 5 s on 16 vCPUs (AMD EPYC).", "RPBE single point, with a search for lower electronic states, in the DFT code, 6 runs (108 to 144 atoms): 20 to 34 s each on one H100.", "r²SCAN single point, with a search for lower electronic states, in the DFT code, 2 runs (108 to 144 atoms): 49 to 57 s each on one H200.", "PBEsol single point, with a search for lower electronic states, in the DFT code, 4 runs (107 to 144 atoms): 110 to 742 s each on 16 vCPUs (AMD EPYC, AMD EPYC 9755).", "RPBE single point, with a search for lower electronic states, in the DFT code, 4 runs (107 to 144 atoms): 113 to 842 s each on 16 vCPUs (AMD EPYC, AMD EPYC 9755, Intel Xeon).", "r²SCAN relaxations of forms, paths and saddles in the DFT code, 6 runs (107 to 108 atoms): 305 to 2,623 s each on 8 vCPUs (AMD EPYC, Intel Xeon)."]}